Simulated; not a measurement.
{"series": "Single impacts of Ar on bare Si(100), with buckled dimers (p(2×2)), at 30° from the normal, aimed at point 1 of an evenly scattered sequence", "what_changes": "the impact's energy", "about": "These values are gathered from the members' own records, and the series may have further members that aren't given here. A pair of members is compared in the methods that have both. The methods disagree on it if two put it in opposite orders, each by more than any stated margin, and it's otherwise too close to tell if one is within that margin. Signs are counted likewise. A percentage is null where the mean size is within the margin. Agreement between methods doesn't show that they're right.", "quantities": [{"quantity": "the share of its energy that the projectile takes away, in %", "methods_and_checks": ["Each value is from one trajectory of a neutral atom into a slab at rest, by Born–Oppenheimer dynamics in VASP in the functional that is named. It hasn't been checked against measurements. The periodic cells are small, which can change what leaves and the damage. Such cells were tested against much larger ones with Ar, on a learned potential. Where either cell lost an atom off its top, both lost as many in about 70%. The counts of broken bonds differed by 28% of their mean. Bonds are judged by distance."], "members": [{"member": "25 eV", "note": "In r²SCAN: The Ar is reflected, and keeps 1.66 eV (6.6% of its energy). Nothing else leaves within 500 fs. Once relaxed, atoms of the slab that have moved by over 1 Å: 5 Si (the deepest began 1.4 Å beneath the host's top), of which 1 took a like atom's place. The furthest move is 3.16 Å. Bonds between its remaining atoms that are broken: 4 Si–Si. New ones: 6 Si–Si (2.30 to 2.68 Å). Its own record lists a doubt.", "r²SCAN": 6.6}, {"member": "50 eV", "note": "In r²SCAN: The Ar is reflected, and keeps 1.05 eV (2.1% of its energy). Nothing else leaves within 697 fs. Once relaxed, atoms of the slab that have moved by over 1 Å: 14 Si (the deepest began 4.3 Å beneath the host's top). The furthest move is 7.30 Å. Bonds between its remaining atoms that are broken: 18 Si–Si. New ones: 23 Si–Si (2.31 to 2.61 Å). Its own record lists a doubt.", "r²SCAN": 2.1}]}, {"quantity": "the projectile's greatest depth beneath the host's highest atom, in Å", "methods_and_checks": ["Each value is from one trajectory of a neutral atom into a slab at rest, by Born–Oppenheimer dynamics in VASP in the functional that is named. It hasn't been checked against measurements."], "members": [{"member": "25 eV", "note": "Its own record lists a doubt.", "r²SCAN": 0.9}, {"member": "50 eV", "note": "Its own record lists a doubt.", "r²SCAN": 3.26}]}, {"quantity": "the greatest kinetic energy of any of the slab's atoms, in eV", "methods_and_checks": ["Each value is from one trajectory of a neutral atom into a slab at rest, by Born–Oppenheimer dynamics in VASP in the functional that is named. It hasn't been checked against measurements."], "members": [{"member": "25 eV", "note": "Its own record lists a doubt.", "r²SCAN": 10.71}, {"member": "50 eV", "note": "Its own record lists a doubt.", "r²SCAN": 23.82}]}, {"quantity": "the potential energy at the step with the greatest force on the projectile, in eV", "methods_and_checks": ["Single points in VASP on structures from one r²SCAN trajectory for each member, counted from the slab at rest and the projectile far away. All the methods share those structures, and what an impact leaves is partly chance, so their agreement doesn't make a jump between members a trend. No such energy has been checked against a measurement."], "members": [{"member": "25 eV", "note": "Its own record lists a doubt.", "r²SCAN": 9.41, "r²SCAN+rVV10": 9.27, "PBEsol": 8.83, "RPBE": 9.85}, {"member": "50 eV", "note": "Its own record lists a doubt.", "r²SCAN": 17.09, "r²SCAN+rVV10": 16.95, "PBEsol": 16.41, "RPBE": 17.58}], "agreement": {"margin": 0.2, "all methods": {"on_each_member's_sign": {"agree": 2, "disagree": 0}, "on_each_pair's_order": {"agree": 1, "disagree": 0}}, "r²SCAN+rVV10 against r²SCAN": {"on_each_member's_sign": {"agree": 2, "disagree": 0}, "on_each_pair's_order": {"agree": 1, "disagree": 0}, "mean_difference": -0.14, "mean_absolute_difference_as_percent_of_the_mean_size": 1.1, "mean_absolute_difference_in_changes_between_members_as_percent_of_their_mean_size": 0.0}, "PBEsol against r²SCAN": {"on_each_member's_sign": {"agree": 2, "disagree": 0}, "on_each_pair's_order": {"agree": 1, "disagree": 0}, "mean_difference": -0.63, "mean_absolute_difference_as_percent_of_the_mean_size": 4.8, "mean_absolute_difference_in_changes_between_members_as_percent_of_their_mean_size": 1.3}, "RPBE against r²SCAN": {"on_each_member's_sign": {"agree": 2, "disagree": 0}, "on_each_pair's_order": {"agree": 1, "disagree": 0}, "mean_difference": 0.465, "mean_absolute_difference_as_percent_of_the_mean_size": 3.5, "mean_absolute_difference_in_changes_between_members_as_percent_of_their_mean_size": 0.7}}}, {"quantity": "the lasting energy of the relaxed slab and of all that left it, in eV", "methods_and_checks": ["Single points in VASP on structures from one r²SCAN trajectory for each member, counted from the slab at rest and the projectile far away. All the methods share those structures, and what an impact leaves is partly chance, so their agreement doesn't make a jump between members a trend. No such energy has been checked against a measurement. The periodic cells are small, which can change what leaves and the damage. Such cells were tested against much larger ones with Ar, on a learned potential. Where either cell lost an atom off its top, both lost as many in about 70%. The counts of broken bonds differed by 28% of their mean. Bonds are judged by distance."], "members": [{"member": "25 eV", "note": "One k-point couples the damage to its periodic images, so each method's value includes +0.73 eV, by which a shifted 2×2 mesh changes r²SCAN's on the same structures. Its own record lists a doubt.", "r²SCAN": 3.1, "r²SCAN+rVV10": 3.01, "PBEsol": 2.5, "RPBE": 3.05}, {"member": "50 eV", "note": "One k-point couples the damage to its periodic images, so each method's value includes +1.47 eV, by which a shifted 2×2 mesh changes r²SCAN's on the same structures. Its own record lists a doubt.", "r²SCAN": 9.08, "r²SCAN+rVV10": 9.04, "PBEsol": 7.37, "RPBE": 7.89}], "agreement": {"margin": 0.3, "all methods": {"on_each_member's_sign": {"agree": 2, "disagree": 0}, "on_each_pair's_order": {"agree": 1, "disagree": 0}}, "r²SCAN+rVV10 against r²SCAN": {"on_each_member's_sign": {"agree": 2, "disagree": 0}, "on_each_pair's_order": {"agree": 1, "disagree": 0}, "mean_difference": -0.065, "mean_absolute_difference_as_percent_of_the_mean_size": 1.1, "mean_absolute_difference_in_changes_between_members_as_percent_of_their_mean_size": 0.8}, "PBEsol against r²SCAN": {"on_each_member's_sign": {"agree": 2, "disagree": 0}, "on_each_pair's_order": {"agree": 1, "disagree": 0}, "mean_difference": -1.16, "mean_absolute_difference_as_percent_of_the_mean_size": 19.0, "mean_absolute_difference_in_changes_between_members_as_percent_of_their_mean_size": 18.6}, "RPBE against r²SCAN": {"on_each_member's_sign": {"agree": 2, "disagree": 0}, "on_each_pair's_order": {"agree": 1, "disagree": 0}, "mean_difference": -0.62, "mean_absolute_difference_as_percent_of_the_mean_size": 10.2, "mean_absolute_difference_in_changes_between_members_as_percent_of_their_mean_size": 19.1}}}]}